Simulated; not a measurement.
{"property": "nucleation of a metal on a surface: a small cluster, flat against heaped", "metal": "In", "atoms": 6, "substrate": "bare tetragonal W₂N(001), of the β-Mo₂N type", "series": ["In clusters on bare tetragonal W₂N(001), of the β-Mo₂N type, by the number of atoms", "Clusters of 6 atoms on bare tetragonal W₂N(001), of the β-Mo₂N type, by the metal", "Clusters of 6 In atoms, by the substrate"], "slab": "The slab was cut from the bulk crystal, with 4 atomic layers. The lowest 2 are held at the bulk's places. Its cell has 96 atoms. This ordered crystal is a model of the cubic phase, whose N atoms are disordered. So a structure in which the slab's atoms have moved far can count some of that gain as binding.", "method": "Plane-wave PAW DFT, with a dipole correction, a 3×3 k-mesh and 0.15 eV of Gaussian smearing, from which the energies are extrapolated to none. PBEsol (cutoff 510 eV) chose the structures. r²SCAN+rVV10 (510 eV) and RPBE (510 eV) relaxed those again wherever they give a value, with no wider search. All are on r²SCAN+rVV10's lattice. In the DFT code each final energy had a search for lower electronic states with collinear spins, which doesn't try every magnetic order. There is no spin–orbit, zero-point or thermal term, and no vibrations were calculated. The free atom is in each method's lowest state, which needn't be the real atom's.", "search": "The learned potentials PET-MAD-S v1.6.0 and PET-OMat-S v1.0.0 (with D3) and a third one relaxed 490 random, grown and altered starts, and any that split or came within 4.3 Å of its periodic image was dropped. PBEsol at 450 eV on a 2×2 k-mesh shifted off Γ began to relax 24 of their low structures, and went on with 8, of which 4 had the full settings. A potential also chose some of the relaxations' steps, but every structure here ends on DFT's own forces (at most 0.06 eV/Å, or 0.08 in the other relaxed methods).", "definitions": "A cluster is heaped if an atom sits on top of others, or stands over 1.2 Å above one and clearly further from the slab, so an upright one counts. Any other is called flat, and can be tilted, puckered or even three-dimensional. Either may be a saddle. One under which a bond of the slab has parted counts apart, as reacted. Reactions, alloying and defects weren't searched for. But for their difference, the energies are of the lower of flat and heaped, and a positive binding is a gain.", "known_errors": "This method missed our own marks against measurements. In r²SCAN+rVV10, dimers' binding on metals had a median error of 47% (0.09 eV; always guessing the measured median gives 34%), too strong in 6 of 14, with the right sign in 10 of 11 changes over 0.1 eV. Lone atoms' binding, nearly all on metals, had a median error of 26% (0.53 eV; always guessing the measured median gives 15%), too strong in 21 of 26, with the right sign in 48 of 62 changes over 0.1 eV. Whether the flat cluster of six is the lower gave the observed wetting in 50 of 59 pairs, and wrongly said 'wets' in 9 and 'does not wet' in 0, while guessing that metals alone are wetted gets 50. No nitride, silica or passivated face was among these. A search of twice the effort from another seed, on 25 random pairs of this sort, ended over 0.1 eV lower for 8 of 129 structures and as much higher for 1 (by at most 1.2 eV, or 11% of that one's binding against free atoms). It found 6 forms that the first hadn't, and missed 3. With a denser mesh (and a metal one layer thicker) or a wider sheet, the binding per atom of 12 clusters of four against free atoms moved by at most 0.09 eV (2%). Heaped less flat moved by at most 0.11 eV (10% of its mean size), but for one case whose new search missed the lowest heap, by 2.0 eV.", "doubts": ["Some of these results are doubtful; see the notes after them."], "energies_eV": {"heaped less flat, for the whole cluster (positive if flat is lower)": {"PBEsol": 0.37, "r²SCAN+rVV10": 0.47, "RPBE": 0.29}, "binding per atom, against lone adatoms": {"PBEsol": -0.07, "r²SCAN+rVV10": -0.04, "RPBE": -0.04}, "binding of the last atom, against a lone adatom": {"PBEsol": -0.37, "r²SCAN+rVV10": -0.35, "RPBE": -0.26}, "binding per atom, against free atoms": {"PBEsol": 3.44, "r²SCAN+rVV10": 3.47, "RPBE": 2.47}, "binding against two clusters, of 4 and 2 atoms": {"PBEsol": -0.02, "r²SCAN+rVV10": -0.09, "RPBE": -0.01}, "binding against two clusters, of 3 and 3 atoms": {"PBEsol": -0.22, "r²SCAN+rVV10": -0.31, "RPBE": -0.17}}, "agreement_on_the_sign": {"heaped less flat, for the whole cluster (positive if flat is lower)": "all 3 methods agree", "binding per atom, against lone adatoms": "too close to tell, as a value is within 0.04 eV of zero"}, "structures_in_PBEsol": {"surface_cell_ang": [[12.1, 0.0], [0.0, 12.1]], "flat": {"shape": "three-dimensional", "raised_atoms": 0, "distances_between_neighbours_ang": [3.06, 3.06, 3.09, 3.09, 3.23, 3.23], "each_atom's_nearest_in_the_slab_ang": ["N 2.80", "W 2.87, W 2.90, W 2.96, W 3.01", "W 2.84, W 2.92, W 2.95, W 2.95", "W 2.84, W 2.92, W 2.95, W 2.95", "W 2.87, W 2.90, W 2.96, W 3.01", "N 2.41"], "heights_over_the_clean_slab's_highest_atom_but_H_ang": [2.43, 1.73, 1.71, 1.71, 1.73, 2.06], "largest_move_of_a_slab_atom_but_H_ang": 0.38, "bader_charge_e": 0.19, "atoms'_Hirshfeld_moments_muB": [0.0, 0.0, 0.0, 0.0, 0.0, 0.0], "moment_of_the_cell_muB": 0.0, "work_function_eV": 4.18, "binding_within_the_cluster_lifted_off_and_frozen_eV": 8.49, "binding_of_that_frozen_cluster_to_the_slab_eV": 12.13, "distance_to_its_periodic_image_ang": 6.1, "atoms_from_its_middle_ang": ["In 0.55 -0.55 0.53", "In -2.42 -0.45 -0.16", "In 3.56 -0.60 -0.19", "In 0.60 -3.56 -0.19", "In 0.45 2.43 -0.16", "In -2.74 2.74 0.17"], "nearest_slab_atoms_ang": ["N -2.49 2.49 -2.22", "N 0.55 -0.55 -2.27", "W 5.03 -2.05 -2.12", "W 2.05 -5.03 -2.12", "W -4.02 0.90 -2.13", "W -0.90 4.02 -2.13", "W -1.09 -2.15 -2.10", "W 2.15 1.09 -2.10", "W 2.02 -2.02 -2.26", "W -0.94 -5.07 -2.19", "W 5.07 0.94 -2.19", "W -0.94 0.94 -2.31", "W -3.99 3.99 -2.24", "W -3.99 -2.04 -2.19", "W 2.04 3.99 -2.18"]}, "heaped": {"shape": "three-dimensional", "raised_atoms": 1, "distances_between_neighbours_ang": [2.85, 2.85, 2.98, 3.03, 3.03, 3.28, 3.28], "each_atom's_nearest_in_the_slab_ang": ["W 2.88, W 2.89, W 2.91, W 3.04", "W 2.82, W 2.90, W 2.91, W 2.99", "W 3.82", "N 2.57", "W 2.82, W 2.90, W 2.91, W 2.99", "W 2.88, W 2.89, W 2.91, W 3.04"], "heights_over_the_clean_slab's_highest_atom_but_H_ang": [1.74, 1.69, 3.47, 2.24, 1.69, 1.74], "largest_move_of_a_slab_atom_but_H_ang": 0.32, "bader_charge_e": 0.13, "atoms'_Hirshfeld_moments_muB": [0.0, 0.0, 0.0, 0.0, 0.0, 0.0], "moment_of_the_cell_muB": 0.0, "work_function_eV": 4.19, "binding_within_the_cluster_lifted_off_and_frozen_eV": 8.53, "binding_of_that_frozen_cluster_to_the_slab_eV": 11.72, "distance_to_its_periodic_image_ang": 5.9, "atoms_from_its_middle_ang": ["In -0.32 -2.84 -0.36", "In -3.37 0.28 -0.41", "In 1.52 -1.52 1.38", "In -0.40 0.40 0.15", "In -0.28 3.37 -0.41", "In 2.84 0.32 -0.36"], "nearest_slab_atoms_ang": ["N -0.26 0.26 -2.41", "W -1.80 4.75 -2.34", "W -4.75 1.80 -2.34", "W 1.26 -4.21 -2.34", "W 4.21 -1.26 -2.34", "W 4.28 1.74 -2.42", "W -1.74 -4.28 -2.42", "W -4.83 -1.21 -2.42", "W 1.21 4.83 -2.42", "W -1.93 -1.39 -2.30", "W 1.39 1.93 -2.30", "W -1.75 1.75 -2.44", "W 1.21 -1.21 -2.42"]}}, "lone_adatom": {"binding_against_the_free_atom_eV": {"PBEsol": 3.51, "r²SCAN+rVV10": 3.51, "RPBE": 2.5}, "in_PBEsol": {"each_atom's_nearest_in_the_slab_ang": ["W 2.86, W 2.86, W 2.90, W 2.90"], "heights_over_the_clean_slab's_highest_atom_but_H_ang": [1.65], "largest_move_of_a_slab_atom_but_H_ang": 0.08, "bader_charge_e": -0.03, "atoms'_Hirshfeld_moments_muB": [0.0], "moment_of_the_cell_muB": 0.0, "work_function_eV": 4.13}}, "free_atom's_unpaired_electrons": {"PBEsol": 1.0, "r²SCAN+rVV10": 1.0, "RPBE": 1.0}, "clean_slab_in_PBEsol": {"work_function_eV": 4.0}, "other_runs": "Those of the lone adatom, the clean slab and the other references are in this pair's record of two atoms, and each smaller cluster's in its own.", "notes_on_the_results": {"doubts": ["With 6 In a learned potential gave a lower structure that came too near its periodic image, such as an endless chain, so a larger cell may hold a lower and longer shape.", "The program questioned the state or energy of the flat cluster of 5 in r²SCAN+rVV10 (unconfirmed_state), the heaped cluster of 5 in r²SCAN+rVV10 (unconfirmed_state), the flat cluster in r²SCAN+rVV10 (unconfirmed_state) and the heaped cluster in r²SCAN+rVV10 (unconfirmed_state).", "The clean slab is magnetic in r²SCAN+rVV10, which may be an artefact, and the energies there include whatever of that magnetism the metal quenches."]}, "run_times": ["relaxations with a learned potential, and not DFT, 5 runs (102 atoms): 1 to 10 s each on one shared H100.", "search for a cluster's structures on the learned potential PET-MAD-S v1.6.0 (102 atoms): 617 s on 8 vCPUs (AMD EPYC).", "search for a cluster's structures on the learned potential PET-OMat-S v1.0.0 (102 atoms): 439 s on 8 vCPUs (AMD EPYC).", "PBEsol points of a first look at a cluster, in the DFT code, 8 runs (102 atoms): 89 to 133 s each on 8 vCPUs (AMD EPYC 9755, Intel Xeon).", "PBEsol points of a first look at a cluster (first steps chosen on PET-MAD-S v1.6.0, corrected to them), in the DFT code, 9 runs (102 atoms): 110 to 178 s each on 8 vCPUs (AMD EPYC, AMD EPYC 9755, Intel Xeon).", "PBEsol points of a first look at a cluster (first steps chosen on PET-OMat-S v1.0.0, corrected to them), in the DFT code, 7 runs (102 atoms): 100 to 189 s each on 8 vCPUs (AMD EPYC, AMD EPYC 9755, Intel Xeon).", "PBEsol points that relax a cluster (first steps chosen on PET-OMat-S v1.0.0, corrected to them), in the DFT code, 4 runs (102 atoms): 101 to 263 s each on 8 vCPUs (AMD EPYC, AMD EPYC 9755, Intel Xeon).", "PBEsol points that relax a cluster (first steps chosen on PET-MAD-S v1.6.0, corrected to them), in the DFT code, 2 runs (102 atoms): 136 to 176 s each on 8 vCPUs (AMD EPYC 9755).", "PBEsol points that relax a cluster, with the search for lower states (first steps chosen on PET-OMat-S v1.0.0, corrected to them), in the DFT code, 2 runs (102 atoms): 466 to 535 s each on 32 vCPUs (AMD EPYC 9755, Intel Xeon).", "PBEsol points that relax a cluster, with the search for lower states, in the DFT code (102 atoms): 634 s on 32 vCPUs (Intel Xeon).", "PBEsol points that relax a cluster, with the search for lower states (first steps chosen on PET-MAD-S v1.6.0, corrected to them), in the DFT code (102 atoms): 629 s on 32 vCPUs (Intel Xeon).", "r²SCAN+rVV10 points that relax a cluster, with the search for lower states (first steps chosen on PET-OMat-S v1.0.0, corrected to them), in the DFT code (102 atoms): 3,829 s on 32 vCPUs (AMD EPYC).", "RPBE points that relax a cluster, with the search for lower states (first steps chosen on PET-OMat-S v1.0.0, corrected to them), in the DFT code (102 atoms): 512 s on 32 vCPUs (Intel Xeon).", "PBEsol single points of a cluster lifted off its slab, with the search for lower states, in the DFT code, 2 runs (6 atoms): 57 to 96 s each on 8 vCPUs (AMD EPYC 9755).", "r²SCAN+rVV10 points that relax a cluster, with the search for lower states (first steps chosen on PET-MAD-S v1.6.0, corrected to them), in the DFT code (102 atoms): 3,655 s on 32 vCPUs (AMD EPYC 9755).", "RPBE points that relax a cluster, with the search for lower states (first steps chosen on PET-MAD-S v1.6.0, corrected to them), in the DFT code (102 atoms): 424 s on 32 vCPUs (AMD EPYC)."]}